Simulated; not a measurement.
{"formula": "K2Ac2Zr3O10", "space_group": "I4/mmm", "property": "effective masses", "method": {"name": "r²SCAN without spin–orbit coupling or phonons, as the bare bands' conductivity masses, averaged over each edge's carriers at 300 K", "program": "The DFT code and BoltzTraP2 26.3.1"}, "notes": ["A carrier's mass is the harmonic mean over directions.", "The distance to the next band is the least at one k-point, among the states within 0.1 eV of the edge.", "Values are capped at 50 mₑ. A heavier mass is only rough, and the interpolation's noise can make it far too light.", "Coordinates of k are in the reciprocal axes of the conventional cell.", "The remaining notes are on the crystal's structure and ground state.", "The gap in r²SCAN is typically 20 to 30% too narrow, by our tests."], "caution": "Some of these results are doubtful; see the notes after them.", "structure": {"cell": {"a": 4.111, "c": 31.33}, "sites": [["K", "4e", 0, 0, 0.2876], ["Ac", "4e", 0, 0, 0.4271], ["Zr", "2a", 0, 0, 0], ["Zr", "4e", 0, 0, 0.1418], ["O", "4c", 0, 0.5, 0], ["O", "4e", 0, 0, 0.066], ["O", "4e", 0, 0, 0.2027], ["O", "8g", 0, 0.5, 0.1262]], "relaxed_in": "r²SCAN", "starting_structure": "a guess, made by putting other elements into another crystal's structure, and relaxing or resizing it with learned potentials"}, "values": {"electron_mass_mₑ": 0.58, "electron_masses_by_direction_mₑ": {"in the ab plane": 0.39, "along c": "over 50"}, "electron_density_of_states_mass_mₑ": 1.0, "effective_density_of_conduction_states_at_300_K_per_cm3": 2.6e+19, "conduction_bottom_at": "Γ", "distance_to_the_next_conduction_band_eV": 0.25, "hole_mass_mₑ": 5.7, "hole_masses_by_direction_mₑ": {"in the ab plane": 10, "along c": 3.0}, "hole_density_of_states_mass_mₑ": 9.7, "effective_density_of_valence_states_at_300_K_per_cm3": 7.5e+20, "valence_top_at": "near k = (0.13, 0.13, 0)", "distance_to_the_next_valence_band_eV": 0.0}, "ground_state": {"method": "r²SCAN", "program": "dft", "energy_above_hull_meV_per_atom": 0, "magnetic_order": "none"}, "notes_on_the_results": {"notes": ["Electrons, whose edge lies at Γ: 0.39 mₑ in the ab plane and over 64000 along c, with a harmonic mean of 0.58. Their density-of-states mass, with all bands and valleys, is 1.03 mₑ. At the edge's own wavevector, the next band lies 0.28 eV higher. Among the states within 0.1 eV of the edge, that vertical distance falls to about 0.25 eV.", "HSE06 puts the valence top at zone-boundary point k = (0.5, 0.5, 0), so the holes' masses may differ from these."], "on_the_method": {"known_error": "We have no test on bands as narrow as its holes', whose masses depend strongly on the functional, and whose real carriers often hop as small polarons, while in our tests the electrons' masses of 12 semiconductors were 8% off HSE06's."}}, "run_times": {"this_property": ["r²SCAN single point with band energies, 2 runs (17 atoms, 49 k-points): 14 s (bands at 30 k-points) and 18 s (bands at 2 k-points) on 4 vCPUs.", "r²SCAN single point with band energies, 5 runs (17 atoms, 49 k-points): from 14 s (bands at 156 k-points) to 34 s (bands at 247 k-points) on 16 vCPUs, summing to 1.9 min.", "BoltzTraP2, band interpolation and Boltzmann transport (17 atoms, 10 bands, 469 irreducible k-points): 14 s on 4 vCPUs (AMD EPYC).", "Together these used 33 vCPU-minutes."]}}